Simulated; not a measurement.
{"film": "amorphous Ga–Zn oxide (Ga:Zn = 2:1)", "defect": "an oxygen vacancy", "series": "Oxygen vacancies in amorphous Ga–Zn oxide (Ga:Zn = 2:1), from site to site", "method": "Plane-wave PAW DFT in our DFT code, at the one k-point (¼, ¼, ¼) and at the film's own fixed lattice. r²SCAN found the structures, with the middle of a smooth cutoff at 330 eV in the searches and then at 540 eV. HSE06, DD-PBE0 and HISS are single points at those structures, at 510 eV. DD-PBE0 has 1/ε∞ = 0.313 of exact exchange, by the film's calculated ε∞, and HISS is a double range-separated hybrid. An even number of electrons was relaxed without spin, and then tested for a lower magnetic state in r²SCAN, but in the hybrids only at saddles with a narrow gap. \"HSE06, relaxed\" is no single point, but has each structure converged again in HSE06. At each charge DFT relaxed starting structures about the site, and for a full shell that stayed there a learned potential proposed more. The lowest form at the site was taken, which needn't be the lowest in the cell. Where hops were searched, it then settled, step by step, into any lower minimum that it reaches with its electrons kept, either over less than 0.2 eV or, if that minimum is no hop away, by a way no higher than its lowest hop. Values are for the settled form unless they say otherwise. A vacancy lies at that O site of the perfect film which is left over when all O are matched to those by the least movement, so it can move while trapped electrons stay on some of the same metals. An ionised one often settles at another site, and its main level then includes that move. Annealing, which wasn't done, would let an ionised one find lower sites and the glass close up further about it, and so raise its levels. A hop moves an O or H by over 1.5 Å to another site, or changes what an H is bonded to. It keeps any trapped electrons at every minimum and saddle on its way, and in r²SCAN has a barrier back of at least 0.15 eV. Its barrier is r²SCAN's highest saddle over the start, with no zero-point energy or correction for images. Where it has several, those within 0.1 eV of that one were tested too, and some lower ones, as where its prefactor is large. Its rate adds the waiting time over any of them that lengthens the wait by a quarter or more in some method. An untested one may still be the slowest. A rate is along that one way, and counts no time in any minimum but the start. A hop's end may fall further. A single hop may be undone, so these aren't the activation energies of diffusion. Climbing-image nudged elastic bands (NEBs) ran towards the likeliest neighbouring minima. A saddle was sought at each hump, and any that converged was relaxed down both sides, until saddles, or NEBs with no hump, joined the two ends, or a few rounds had run. The lowest hops found are given, with each sort of end in turn. Rates are from harmonic transition-state theory with quantum modes and no thermal expansion, times Skodje and Truhlar's tunnelling factor for a parabolic barrier. A prefactor is one saddle's rate divided by exp(−barrier/kT), so it includes the zero-point energy, which the barrier leaves out. Every method's rate has r²SCAN's prefactor, in which any other mode within 15 cm⁻¹ of zero counts as 15. The modes are the whole cell's, at the lower cutoff. Structures and charges are r²SCAN's. In, Ga and Zn count as bonded to O within 2.65, 2.35 and 2.5 Å, and to H within 2.45, 2.2 and 2.25. A bond to O is broken or made if it passes that by 0.15 Å on both sides. Coordinates are in Å from the O, the vacant site, the H or the middle of two H.", "film's_making": "The film is modelled by 8 cubic, periodic and stoichiometric cells of 168 atoms, with no surface and no hydrogen of their own. A learned potential cooled each from a melt, at 10 K/ps from 1,900 to 700 K, at no pressure. r²SCAN relaxed the cells to zero pressure, though a cube keeps a shear stress of about 1 GPa, and aged them: it put a vacancy (neutral, and +2) or a proton at each O, or a hydride beside each metal atom, relaxed, undid that and relaxed again, and kept any form that was over 0.04 eV lower with no O–O or metal–metal bond. A wider search can still find lower ones. A sputtered or ALD film isn't made so, and its structure may differ.", "known_errors": "At 34 sites r²SCAN's search was repeated with twice the effort and another seed. Of their 50 lowest barriers, 37 stayed within 0.05 eV. The rest moved by a median of 24%, and three several-fold, mostly as the defect began in another form. At the full cutoff and with opposite finite differences, 12 hops' r²SCAN prefactors moved by 0.08 of a decade (root mean square; 20%), but the harmonic approximation itself wasn't tested. Converged again in cells eight times as large, in r²SCAN at the lower cutoff, 61 barriers moved by 0.10 eV (root mean square; 12% of their mean), and most where the defect rearranges the film widely. Nine more had saddles whose filled level lay over r²SCAN's conduction edge or within 0.3 eV of it, and at least four of those ionised. Even with their electrons kept at the defect, the nine fell by 25% on average (17% in HSE06 at those structures), and two by over 75%. At the same structures, 31 r²SCAN barriers differed in VASP by 0.05 eV (root mean square; 6%). Against the RPA at the same structures, 36 barriers of defects with H were on average 12% lower in r²SCAN, and 7 to 8% in HSE06 and DD-PBE0, while HISS's scattered by 12%. For 24 of bare vacancies, the root mean square difference was 5% in HSE06 and DD-PBE0, 10% in r²SCAN and 14% in HISS. ", "lab_check": "We found no measured barrier or rate that is known to be this defect's, so these values are unchecked. Models of films' anneals and transistors' drift that were built on like calculations have missed their tests against measurements.", "cell": {"atoms": "Ga48 Zn24 O96", "side_Å": 12.79, "film's_density_g/cm³": 5.08}, "site": "cell 5, site 118 (Ga2Zn2), an O that was chosen at random, apart from its cell's others, but its defect then led to a lower form of the cell, in which it needn't be a typical one", "charges": [{"charge": "+2", "start": {"vacant_O_site_in_the_perfect_film": {"its_metals_(and_how_many_O_each_has)": "Ga at 1.88 Å (4 O), Ga at 1.90 Å (5 O), Zn at 2.13 Å (5 O), Zn at 2.37 Å (4 O)", "Bader_charge_e": -1.31, "electron's_potential_energy_over_the_mean_at_O_eV": 0.33}}, "search": "13 relaxations at neighbouring places, 20 NEBs and 30 saddles", "hops": [{"hop": "the vacancy moves", "saddles_on_the_way": 1, "film's_change": {"furthest_move": "O by 1.72 Å", "move_over_0.5_Å": "2 O", "bonds_broken": "1 Ga–O", "bonds_made": "1 Ga–O"}, "saddle": {"its_unstable_mode_moves_most": "O", "moving_O's_metals": "Ga at 1.83 Å (4 O), Zn at 1.95 Å (4 O), Ga at 2.02 Å (5 O)", "atoms_within_3.5_Å_of_the_moving_O_xyz": "O 0.00 0.00 0.00; Ga -0.35 1.24 1.29; Zn 1.65 -1.02 -0.13; Ga -1.07 0.86 -1.48; O -2.10 -0.66 -1.22; O -1.68 1.89 0.07; Ga -1.86 -1.82 0.25; O 2.56 0.13 1.21; O -0.71 0.30 2.94; O 2.20 -0.86 -2.02; O -0.17 0.64 -3.12; O 1.32 -2.97 -0.17; O 0.52 2.60 2.03; O -1.36 -2.48 1.91", "imaginary_wavenumber_cm⁻¹": 99}, "end": {"metals_about_the_emptied_site": "Ga3Zn"}, "end_over_the_start_eV": {"r²SCAN": 0.17, "HSE06": 0.16, "DD-PBE0": 0.18, "HISS": 0.24, "HSE06, relaxed": 0.16}, "barrier_eV": {"r²SCAN": 0.35, "HSE06": 0.34, "DD-PBE0": 0.34, "HISS": 0.37, "HSE06, relaxed": 0.34}, "barrier's_range_across_methods": {"eV": 0.03, "percent_of_their_mean": 9}, "zero-point_change_eV": -0.01, "rates": {"100 °C": {"prefactor_THz": 4.3, "log10_of_the_rate_per_second": {"r²SCAN": 7.9, "HSE06": 8.1, "DD-PBE0": 8.0, "HISS": 7.7, "HSE06, relaxed": 8.0}, "range_in_decades": 0.4}, "250 °C": {"prefactor_THz": 4.4, "log10_of_the_rate_per_second": {"r²SCAN": 9.3, "HSE06": 9.4, "DD-PBE0": 9.4, "HISS": 9.1, "HSE06, relaxed": 9.4}, "range_in_decades": 0.3}, "400 °C": {"prefactor_THz": 4.4, "log10_of_the_rate_per_second": {"r²SCAN": 10.0, "HSE06": 10.1, "DD-PBE0": 10.1, "HISS": 9.9, "HSE06, relaxed": 10.1}, "range_in_decades": 0.2}}}, {"hop": "the vacancy moves", "saddles_on_the_way": 1, "film's_change": {"furthest_move": "O by 1.61 Å", "move_over_0.5_Å": "2 O, 1 Ga and 3 Zn", "bonds_broken": "1 Ga–O and 2 Zn–O", "bonds_made": "2 Ga–O and 2 Zn–O"}, "saddle": {"its_unstable_mode_moves_most": "Ga", "moving_O's_metals": "Zn at 1.88 Å (4 O), Ga at 1.98 Å (5 O), Zn at 1.98 Å (3 O)", "atoms_within_3.5_Å_of_the_moving_O_xyz": "O 0.00 0.00 0.00; Zn 0.63 1.53 0.89; Ga -1.81 -0.79 0.12; Zn 1.63 -1.11 -0.11; O -1.35 -1.40 -1.69; Ga -0.47 -0.11 -2.56; O 0.98 -2.88 -0.14; O -2.42 -0.14 1.93; O 2.02 1.04 2.40; O -3.28 0.28 -0.63; O 3.31 -0.74 0.71; O 1.17 -0.40 -3.24; O -1.92 2.91 0.13", "imaginary_wavenumber_cm⁻¹": 102}, "end": {"metals_about_the_emptied_site": "GaZn2"}, "end_over_the_start_eV": {"r²SCAN": -0.12, "HSE06": -0.05, "DD-PBE0": -0.07, "HISS": -0.04, "HSE06, relaxed": -0.05}, "barrier_eV": {"r²SCAN": 0.41, "HSE06": 0.48, "DD-PBE0": 0.52, "HISS": 0.59, "HSE06, relaxed": 0.48}, "barrier's_range_across_methods": {"eV": 0.18, "percent_of_their_mean": 37}, "zero-point_change_eV": -0.03, "rates": {"100 °C": {"prefactor_THz": 6.5, "log10_of_the_rate_per_second": {"r²SCAN": 7.3, "HSE06": 6.4, "DD-PBE0": 5.8, "HISS": 4.8, "HSE06, relaxed": 6.3}, "range_in_decades": 2.5}, "250 °C": {"prefactor_THz": 5.6, "log10_of_the_rate_per_second": {"r²SCAN": 8.8, "HSE06": 8.1, "DD-PBE0": 7.8, "HISS": 7.1, "HSE06, relaxed": 8.1}, "range_in_decades": 1.7}, "400 °C": {"prefactor_THz": 5.3, "log10_of_the_rate_per_second": {"r²SCAN": 9.7, "HSE06": 9.1, "DD-PBE0": 8.9, "HISS": 8.3, "HSE06, relaxed": 9.1}, "range_in_decades": 1.4}}}, {"hop": "the vacancy moves", "saddles_on_the_way": 1, "film's_change": {"furthest_move": "O by 1.74 Å", "move_over_0.5_Å": "3 O and 2 Ga", "bonds_broken": "3 Ga–O", "bonds_made": "2 Ga–O and 2 Zn–O"}, "saddle": {"its_unstable_mode_moves_most": "O", "moving_O's_metals": "Ga at 1.81 Å (4 O), Ga at 1.88 Å (4 O)", "atoms_within_3.5_Å_of_the_moving_O_xyz": "O 0.00 0.00 0.00; Ga -0.21 -0.82 -1.61; Ga 0.84 -0.83 1.46; Ga -2.56 0.92 0.30; O 1.45 0.68 2.29; O -0.90 -2.46 -1.14; O 0.75 -2.62 0.93; O -1.55 0.35 -2.40; O -1.42 2.34 1.01; Zn -0.04 1.98 2.30; Zn 2.44 1.68 -0.97; O 1.65 2.86 0.40; O -3.25 -0.72 -0.59; O 0.72 -1.12 -3.19", "imaginary_wavenumber_cm⁻¹": 120}, "end": {"metals_about_the_emptied_site": "Ga3"}, "end_over_the_start_eV": {"r²SCAN": 0.02, "HSE06": 0.08, "DD-PBE0": 0.1, "HISS": 0.2, "HSE06, relaxed": 0.08}, "barrier_eV": {"r²SCAN": 0.54, "HSE06": 0.59, "DD-PBE0": 0.63, "HISS": 0.72, "HSE06, relaxed": 0.6}, "barrier's_range_across_methods": {"eV": 0.18, "percent_of_their_mean": 29}, "zero-point_change_eV": -0.03, "rates": {"100 °C": {"prefactor_THz": 7.8, "log10_of_the_rate_per_second": {"r²SCAN": 5.6, "HSE06": 4.9, "DD-PBE0": 4.4, "HISS": 3.1, "HSE06, relaxed": 4.8}, "range_in_decades": 2.4}, "250 °C": {"prefactor_THz": 6.8, "log10_of_the_rate_per_second": {"r²SCAN": 7.6, "HSE06": 7.1, "DD-PBE0": 6.7, "HISS": 5.9, "HSE06, relaxed": 7.1}, "range_in_decades": 1.7}, "400 °C": {"prefactor_THz": 6.4, "log10_of_the_rate_per_second": {"r²SCAN": 8.7, "HSE06": 8.4, "DD-PBE0": 8.1, "HISS": 7.4, "HSE06, relaxed": 8.3}, "range_in_decades": 1.3}}}]}, {"charge": "0", "start": {"vacant_O_site_in_the_perfect_film": {"its_metals_(and_how_many_O_each_has)": "Ga at 1.88 Å (4 O), Ga at 1.90 Å (5 O), Zn at 2.13 Å (5 O), Zn at 2.37 Å (4 O)", "Bader_charge_e": -1.31, "electron's_potential_energy_over_the_mean_at_O_eV": 0.33}, "trapped_electrons": {"of_the_highest_filled_level": "Ga with 3 O has 20% (and gains 0.71 e), Ga with 3 O has 15% (and gains 0.54 e)", "closest_of_those_metals": "Ga–Ga at 2.43 Å, against 2.75 in the perfect film"}}, "search": "14 relaxations at neighbouring places, 20 NEBs and 15 saddles", "ionising": "It can give electrons to the conduction band. In r²SCAN the lowest such way found has its top 0.74 eV over the start. That is only an upper bound, and has no rate, since the band lies well over its true edge at this k-point. That way is lower than any hop that was found at this charge, so in r²SCAN it would probably ionise first.", "hops": [{"hop": "the vacancy moves", "saddles_on_the_way": 2, "film's_change": {"furthest_move": "O by 2.42 Å", "move_over_0.5_Å": "4 O and 3 Zn", "bonds_broken": "1 Ga–O and 2 Zn–O", "bonds_made": "4 Ga–O and 3 Zn–O"}, "saddle": {"its_unstable_mode_moves_most": "O", "moving_O's_metals": "Zn at 1.93 Å (3 O), Zn at 1.94 Å (4 O), Ga at 1.95 Å (4 O)", "atoms_within_3.5_Å_of_the_moving_O_xyz": "O 0.00 0.00 0.00; Zn 1.64 0.81 -0.61; Zn 0.28 -1.08 1.59; Ga -1.71 0.79 -0.50; O -1.32 0.66 -2.31; O 0.73 2.43 -1.26; Ga -1.40 1.28 2.13; Ga 1.35 -2.20 -1.31; O -2.85 -0.53 0.19; O -1.46 -0.55 2.55; O 1.45 0.08 2.64; O 0.27 -2.96 1.28; Zn -0.81 -1.06 -3.15; O 3.27 1.09 0.37", "imaginary_wavenumber_cm⁻¹": 292}, "end": {"trapped_electrons": {"of_the_highest_filled_level": "Ga with 3 O has 25% (and gains 0.81 e), Zn with 3 O has 18% (and gains 0.35 e)", "closest_of_those_metals": "Ga–Zn at 2.65 Å, against 3.37 in the perfect film"}, "metals_about_the_emptied_site": "GaZn2"}, "end_over_the_start_eV": {"r²SCAN": -0.06, "HSE06": 0.02, "DD-PBE0": 0.09, "HISS": 0.26, "HSE06, relaxed": 0.02}, "barrier_eV": {"r²SCAN": 2.61, "HSE06": 2.91, "DD-PBE0": 3.08, "HISS": 3.32, "HSE06, relaxed": 2.9}, "barrier's_range_across_methods": {"eV": 0.71, "percent_of_their_mean": 24}, "zero-point_change_eV": -0.08, "rates": {"100 °C": {"prefactor_THz": 700.0, "log10_of_the_rate_per_second": {"r²SCAN": -20.4, "HSE06": -24.4, "DD-PBE0": -26.7, "HISS": -30.0, "HSE06, relaxed": -24.3}, "range_in_decades": 9.6}, "250 °C": {"prefactor_THz": 520.0, "log10_of_the_rate_per_second": {"r²SCAN": -10.4, "HSE06": -13.3, "DD-PBE0": -14.9, "HISS": -17.3, "HSE06, relaxed": -13.2}, "range_in_decades": 6.8}, "400 °C": {"prefactor_THz": 470.0, "log10_of_the_rate_per_second": {"r²SCAN": -4.9, "HSE06": -7.1, "DD-PBE0": -8.4, "HISS": -10.2, "HSE06, relaxed": -7.0}, "range_in_decades": 5.3}}, "notes": ["At the saddle, in r²SCAN, HSE06, DD-PBE0, HISS and relaxed HSE06, two electrons are unpaired, though the structure was found without spin."]}]}], "note_on_the_runs": "A run of rough relaxations has up to four, with the time of all and the steps of the longest.", "run_times": ["rough r²SCAN relaxations of a search, in our DFT code, 8 runs (167 atoms): 140 to 1,724 s each on 4 vCPUs (AMD EPYC, Intel Xeon).", "rough r²SCAN bands, with their saddles and descents, in our DFT code, 40 runs (167 atoms): 159 to 5,266 s each on 4 vCPUs (AMD EPYC, Intel Xeon).", "r²SCAN saddle search and single point, in our DFT code, 6 runs (167 atoms): 306 to 790 s each on 8 vCPUs (AMD EPYC, Intel Xeon).", "single points in HSE06, DD-PBE0, HISS, with the search for lower states, in our DFT code, 8 runs (167 atoms): 36 to 289 s each on one H100.", "HSE06 saddle search and single point, in our DFT code, 4 runs (167 atoms): 23 to 100 s each on one H100.", "r²SCAN relaxation and single point, in our DFT code, 4 runs (167 atoms): 138 to 554 s each on 8 vCPUs (AMD EPYC, Intel Xeon).", "HSE06 relaxation and single point, in our DFT code, 4 runs (167 atoms): 19 to 22 s each on one H100.", "the whole cell's rough r²SCAN force constants, by finite differences, in our DFT code, 6 runs (167 atoms): 157 to 180 s each on one H100."]}